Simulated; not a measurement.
{"material": "amorphous Si₅₈Ta₃₂Mg₁₀ oxide", "family": "silicate, aluminate and oxynitride glasses", "design": {"Al": 0, "Mg": 10, "Sr": 0, "La": 0, "Y": 0, "Sc": 0, "Ta": 32, "Ti": 0, "nitrogen": 0}, "nominal_atomic_percent": {"Si": 18.95, "Ta": 10.46, "Mg": 3.27, "O": 67.32}, "method": "One small cell of this glass, which a learned potential quenched from the melt. r²SCAN in the DFT code relaxed the atoms without spin, in a cell whose volume the potential had set, and HSE06 was run on the result. A gap lies between a cell's highest filled and lowest empty levels at Γ, so tail and defect states count. The formation energy is from the elements' crystals and O₂ and N₂ molecules, with no correction. The quench is many orders of magnitude faster than any real melt's, and the glass has no hydrogen or pores, so a deposited film may be denser or lighter. This composition may crystallise or unmix when it is really melted.", "check_against_measurements": "None of these values has been checked against measurements.", "atoms_in_the_cell": {"Mg": 2, "O": 52, "Si": 15, "Ta": 8}, "shows_crystalline_order": false, "formation_energy_ev_per_atom": -2.936, "r2scan_gap_ev": 3.908, "hse06_gap_ev": 5.051, "relaxation": {"converged": true, "steps": 9, "energy_change_ev": -0.201, "largest_force_left_ev_per_angstrom": 0.031}, "structure_from_the_learned_potential": {"cubic_cell_side_angstrom": 10.537, "positions_angstrom": {"Mg": [[4.35, 5.626, 0.21], [6.04, 4.707, 8.245]], "O": [[2.851, 10.059, 2.011], [7.909, 5.551, 9.369], [3.392, 1.882, 5.499], [10.53, 5.671, 8.909], [8.064, 6.073, 4.34], [2.616, 5.628, 9.449], [0.054, 5.762, 3.568], [0.308, 1.379, 10.184], [3.318, 4.336, 4.66], [1.206, 3.142, 5.963], [0.249, 10.21, 1.593], [1.128, 0.77, 7.788], [7.519, 10.445, 4.656], [7.624, 8.222, 9.048], [1.051, 8.104, 2.767], [8.763, 4.31, 2.431], [9.377, 3.781, 10.473], [9.994, 7.963, 10.102], [3.261, 4.115, 7.198], [2.655, 6.144, 3.148], [7.14, 7.381, 0.876], [4.327, 4.375, 1.756], [2.504, 9.897, 5.955], [5.583, 6.452, 9.474], [6.07, 1.095, 2.83], [5.063, 9.085, 0.649], [9.323, 1.135, 6.133], [2.769, 0.473, 9.771], [5.574, 0.807, 10.016], [9.595, 9.521, 7.98], [4.85, 10.304, 4.761], [9.29, 3.68, 7.875], [1.478, 8.086, 8.132], [8.776, 10.299, 10.388], [2.014, 2.966, 9.13], [1.957, 8.451, 0.272], [10.259, 9.19, 5.661], [5.73, 3.861, 3.686], [5.504, 6.555, 4.554], [6.264, 8.947, 2.925], [4.86, 6.796, 1.926], [9.279, 3.843, 4.909], [4.052, 1.829, 1.426], [7.477, 8.061, 5.871], [4.47, 0.444, 7.308], [0.97, 6.093, 1.061], [6.722, 5.618, 6.699], [7.282, 10.493, 7.51], [6.461, 2.777, 7.843], [9.151, 1.776, 1.571], [4.532, 3.997, 9.474], [6.984, 3.162, 0.963]], "Si": [[9.161, 5.05, 3.8], [8.993, 9.005, 9.414], [9.88, 0.63, 0.69], [1.514, 9.19, 1.671], [1.178, 6.482, 2.635], [3.086, 4.157, 8.82], [5.84, 8.049, 1.645], [8.598, 3.267, 1.235], [9.295, 4.696, 9.165], [2.827, 3.368, 5.821], [1.569, 1.422, 9.213], [6.159, 10.323, 3.782], [6.92, 6.535, 5.439], [7.061, 6.915, 9.829], [3.792, 0.352, 5.827]], "Ta": [[8.413, 9.692, 6.139], [9.923, 2.833, 6.314], [4.017, 0.154, 0.587], [4.406, 5.419, 3.473], [1.116, 6.948, 9.853], [5.989, 1.08, 8.223], [5.534, 2.841, 2.132], [0.97, 9.506, 7.048]]}}, "structure_relaxed_by_dft": {"cubic_cell_side_angstrom": 10.537, "positions_angstrom": {"Mg": [[4.38, 5.606, 0.195], [6.056, 4.736, 8.235]], "O": [[2.802, 10.073, 2.023], [7.903, 5.554, 9.402], [3.326, 1.881, 5.4], [10.532, 5.631, 8.968], [8.042, 6.085, 4.286], [2.62, 5.622, 9.41], [0.058, 5.758, 3.58], [0.28, 1.378, 10.162], [3.288, 4.359, 4.661], [1.18, 3.18, 6.003], [0.217, 10.177, 1.55], [1.17, 0.75, 7.81], [7.556, 10.461, 4.632], [7.638, 8.206, 9.0], [1.012, 8.102, 2.777], [8.785, 4.279, 2.433], [9.359, 3.744, 10.476], [10.027, 7.974, 10.044], [3.316, 4.044, 7.188], [2.658, 6.179, 3.084], [7.156, 7.441, 0.852], [4.318, 4.361, 1.764], [2.554, 9.886, 5.983], [5.592, 6.455, 9.46], [6.063, 1.084, 2.825], [5.027, 9.091, 0.731], [9.366, 1.165, 6.147], [2.747, 0.443, 9.825], [5.532, 0.811, 10.011], [9.62, 9.504, 7.944], [4.891, 10.329, 4.79], [9.266, 3.678, 7.891], [1.444, 8.099, 8.107], [8.755, 10.283, 10.346], [2.034, 2.953, 9.137], [1.949, 8.393, 0.316], [10.272, 9.197, 5.631], [5.716, 3.853, 3.702], [5.488, 6.5, 4.613], [6.277, 8.924, 2.975], [4.958, 6.746, 1.951], [9.231, 3.864, 4.912], [4.0, 1.839, 1.483], [7.536, 8.06, 5.856], [4.474, 0.61, 7.28], [0.931, 6.091, 1.053], [6.825, 5.619, 6.709], [7.282, 10.488, 7.469], [6.5, 2.778, 7.916], [9.104, 1.733, 1.558], [4.548, 4.003, 9.46], [6.963, 3.176, 1.001]], "Si": [[9.155, 5.057, 3.787], [8.999, 8.998, 9.371], [9.849, 0.608, 0.657], [1.493, 9.184, 1.681], [1.152, 6.491, 2.624], [3.104, 4.141, 8.804], [5.863, 8.057, 1.664], [8.58, 3.236, 1.241], [9.27, 4.692, 9.182], [2.805, 3.367, 5.804], [1.579, 1.413, 9.237], [6.177, 10.325, 3.789], [6.941, 6.524, 5.437], [7.057, 6.936, 9.823], [3.794, 0.388, 5.814]], "Ta": [[8.434, 9.7, 6.118], [9.899, 2.88, 6.314], [4.013, 0.186, 0.644], [4.383, 5.43, 3.463], [1.128, 6.939, 9.845], [6.013, 1.092, 8.238], [5.514, 2.846, 2.164], [0.981, 9.518, 7.032]]}}, "run_times": ["a learned potential's quench at 7 K/ps in LAMMPS, 4 melts to a run, 4 runs (401 atoms): 3,547 to 3,625 s each on 4 vCPUs (AMD EPYC).", "a learned potential's quench of 6 small cells in LAMMPS (79 atoms): 180 s on 4 vCPUs (AMD EPYC).", "r²SCAN relaxation, 6 runs (77 to 79 atoms): 29 to 68 s each on 16 vCPUs (AMD EPYC, Intel Xeon).", "r²SCAN single point, 6 runs (77 to 79 atoms): 5 to 9 s each on 16 vCPUs (AMD EPYC, Intel Xeon).", "HSE06 single point, 6 runs (77 to 79 atoms): 16 to 26 s each on 16 vCPUs (AMD EPYC, Intel Xeon)."]}